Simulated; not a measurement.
{"formula": "Ba6ZnRu2O12", "space_group": "C2/m", "property": "Bader charges", "method": {"name": "r²SCAN, with Bader's analysis of the density", "program": "our DFT code", "known_error": "In our tests on over 100 crystals, our DFT code's and VASP's mean charges of an element differed by 0.01 e in the median, and by about 0.3 e at most, in perchlorates, where our DFT code's match a calculation with all the electrons."}, "notes": ["Sites are numbered by element in the order of the structure's list, and are given only where an element's atoms differ by 0.05 e or more.", "A Bader charge is not an oxidation state: in a salt it's usually smaller, and in an alloy it also counts how the atoms share the space.", "Our own script averages the atoms' charges, and gives any maximum of the density on a bond between two like atoms of a non-metal or metalloid to those atoms.", "The remaining notes are on the crystal's structure and ground state.", "r²SCAN can choose the wrong magnetic order, or give one to a crystal that really has none."], "caution": "The crystal's structure or ground state is in some doubt; see the notes after the results.", "values": {"mean_charges_e": {"Ba": 1.55, "Zn": 1.33, "Ru": 2.04, "O": -1.23}, "charges_of_unlike_sites_e": {"O1": -1.18, "O2": -1.39, "O3": -1.25, "O4": -1.24, "O5": -1.15}, "mean_basin_volumes_Å3": {"Ba": 23.2, "Zn": 8.8, "Ru": 9.7, "O": 13.4}}, "structure": {"cell": {"a": 17.32, "b": 5.772, "c": 7.17, "beta": 113.69}, "sites": [["Ba", "4i", 0.1146, 0, 0.7084], ["Ba", "4i", 0.2102, 0, 0.2874], ["Ba", "4i", 0.4523, 0, 0.7168], ["Zn", "2a", 0, 0, 0], ["Ru", "4i", 0.3319, 0, 0.0011], ["O", "4e", 0.25, 0.25, 0], ["O", "4i", 0.0513, 0, 0.3056], ["O", "4i", 0.2804, 0, 0.6978], ["O", "4i", 0.3807, 0, 0.304], ["O", "8j", 0.0904, 0.2678, 0.9992]], "relaxed_in": "r²SCAN", "starting_structure": "a guess, made by putting other elements into another crystal's structure, and relaxing or resizing it with learned potentials"}, "ground_state": {"method": "r²SCAN", "program": "our DFT code", "energy_above_hull_meV_per_atom": 0, "magnetic_order": "antiferromagnetic"}, "notes_on_the_results": {"notes": ["The remaining notes are on the crystal's structure and ground state.", "Without a U, the gap in r²SCAN of a compound with moments on an open d shell can be several times too narrow.", "The ground state leaves out spin–orbit coupling, which is strong on Ru, and can change or remove the moments, and with them the order and any gap."]}, "run_times": {"this_property": ["Our DFT code, r²SCAN single point with Bader charges (21 atoms, 128 k-points, spin-polarised): 60 s on 16 vCPUs (AMD EPYC)."]}}